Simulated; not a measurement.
{"material": "Pm-3m SrMg(111) on Pmn2₁ AgCu₂PS₄(110)", "family": "metals on semiconductors and insulators", "design": {"substrate": "AgCu2PS4", "film": "SrMg", "fit": 1}, "method": "One abrupt interface between two stoichiometric slabs in vacuum, at 0 K, with the film strained to the substrate. Indices are on the axes of each space group's standard setting. Each crystal was relaxed beforehand in r²SCAN+rVV10 in VASP. The learned potential PET-MAD ranked its faces and endings, and with D3 chose the arrangement, and but for magnetic metals and some other magnets set the film's thinning and inner displacements and each slab's far face, which DFT holds as they are. r²SCAN+rVV10 in our DFT code (PAW, 480 eV, dipole correction) relaxed up to 6 Å on each side of the interface, and the same atoms of each slab alone, for up to three pairs of endings. The values are those of the pair with the highest work of separation less the cost of its two cuts, which is the potential's less what the bare slabs gain in DFT. Band edges are those of the unstrained bulk crystals in HSE06, plus any spin–orbit shift from r²SCAN in VASP, lined up by the atoms' potentials in each slab's middle, and followed to the interface along any field there.", "check_against_measurements": {"summary": "The barriers were compared with published measurements on 249 pairs, whatever face was measured and with a pair's two barriers related by its measured gap, and were 0.45 eV off for electrons and 0.53 for holes (root mean square), with the largest misses on wide gaps. Their differences between two substrates under one metal beat predicting none, though for electrons only narrowly without the gaps of over 5 eV, but those between two metals on one substrate didn't: they were 0.44 eV off against 0.38, though 70% of those measured at 0.2 eV or more had the right sign. The works were compared with those of 62 pairs, mostly from liquid drops on ceramics or glass and then raised by 28% (the median by which the solid metals' calculated surface energies exceed their liquids' measured surface tensions), and were 0.76 J/m² too high on average, most of all on nitrides, SiC and diamond, and their differences were worse than predicting none (1.04 against 0.54 J/m²). The dipole is unchecked. Where two metals' barriers were calculated to differ by 0.65 eV or more, the measured difference was typically a third of that, so a ranking of metals is the calculation's, and may not hold in real contacts. The 25 electron barriers that were calculated at 0.6 eV or less, with 1.5 eV or more for holes, were 0.5 eV too low on average. About a fifth of the library was added after this comparison: most of its magnets, ordered alloys and semimetals, every crystal of over 24 atoms, and those with Pr, Nd or a noble gas. Eleven electron barriers with those metals, seven of them Cr's, were then 0.77 eV off, or 0.43 without Cr on BN, which was 2.2 eV too low. Three more were stopped unfinished.", "properties": {"electron barrier": {"bar": "missed, with an error in a change of substrate of 0.63 eV, against a bar of 0.40 and 1.31 for predicting no change", "least_change_taken_as_resolved": "0.65 eV"}, "hole barrier": {"bar": "missed, with an error in a change of substrate of 0.80 eV, against a bar of 0.40 and 1.71 for predicting no change", "least_change_taken_as_resolved": "0.8 eV"}}, "failed": {"a barrier's change between two metals on one substrate": "an error of 0.44 eV, against a bar of 0.40 and 0.38 for predicting no change", "work of separation": "an error in a change of 1.04 J/m², against a bar of 0.45 and 0.54 for predicting no change"}}, "known_limit": "Against measurements of liquid metals on crystals with a gap, this method's works of separation did worse than predicting no change. They are those of ideal, clean faces, and can be many times the measured ones, above all on diamond, SiC and nitrides.", "warnings": ["Nothing tests how far the two crystals would react in time, or whether this interface could be grown. Other faces, endings or oxygen contents can give very different values."], "caution": "Some of these results are doubtful; see the notes after them.", "substrate": {"formula": "AgCu2PS4", "space_group": "Pmn2_1", "lattice_lengths_A": [7.581, 6.244, 6.148], "face": "(110)", "cells_in_the_ending": 1, "outer_planes_before_relaxing": "AgS, CuS at 0.4 Å, CuS at 1.2 Å, PS at 1.7 Å", "on_the_relaxed_bare_face": "each element's outermost atom lies at a depth of 0.0 Å for S, 0.5 Å for Ag, 1.0 Å for Cu and 1.6 Å for P", "hse06_gap_eV": 2.49, "r2scan_rvv10_gap_without_spin_orbit_coupling_eV": 1.58, "spin_orbit_coupling_included": true, "bare_ionisation_energy_eV": 5.73, "bare_electron_affinity_eV": 3.24}, "film": {"formula": "SrMg", "space_group": "Pm-3m", "lattice_lengths_A": [4.179, 4.179, 4.179], "face": "(111)", "cells_in_the_ending": 1, "outer_planes_before_relaxing": "Mg, Sr at 1.2 Å, Mg at 2.4 Å", "on_the_relaxed_bare_face": "each element's outermost atom lies at a depth of 0.0 Å for Sr and 0.5 Å for Mg", "note": "The lattice lengths are the unstrained crystal's, and the bare levels the strained film's.", "bare_work_function_eV": 2.58}, "fit": "2 cells of SrMg(111) on 1 of AgCu₂PS₄(110), with [10-1] along [001], in 60.4 Å² and 84 atoms; the film is strained by +4.0% and −4.0% in the plane and +0.2% along its normal", "values": {"electron_barrier_eV": 1.24, "hole_barrier_eV": 1.25, "work_of_separation_J_per_m2": 1.86, "shortest_distance_across_A": 2.51, "interface_dipole_eV": -1.9}, "standard_errors": {"work_of_separation_J_per_m2": 0.01, "electron_barrier_eV": 0.2, "hole_barrier_eV": 0.2, "interface_dipole_eV": 0.15}, "definitions": {"electron_barrier_eV": "The substrate's conduction edge less the Fermi level.", "hole_barrier_eV": "The Fermi level less the substrate's valence edge.", "work_of_separation_J_per_m2": "The energy to part the interface into two relaxed slabs, with the film still strained.", "shortest_distance_across_A": "The shortest distance between an atom of the substrate and one of the film.", "interface_dipole_eV": "How far joining raises the film's levels against the substrate's, from where a common vacuum level puts them.", "standard_errors": "Rough allowances for tied endings, a field in a slab, charge in r²SCAN's bands or a semimetal's gap on the k-mesh. They aren't statistical, and leave out the method's own error."}, "search": ["the learned potential PET-MAD, with D3's dispersion, relaxed 32 placings of 2 pairs of endings, and has a work of separation of 1.94 J/m² for this one", "AgCu₂PS₄ ends, before relaxing and in one cell of its face, in AgS, CuS at 0.4 Å, CuS at 1.2 Å, PS at 1.7 Å", "SrMg ends, before relaxing and in one cell of its face, in Mg, Sr at 1.2 Å, Mg at 2.4 Å"], "other_endings": ["in the same DFT with SrMg ending in Sr, Mg at 1.2 Å, Sr at 2.4 Å, which ranks 0.04 J/m² behind: electron barrier 0.85 eV, hole barrier 1.65 eV, dipole −1.59 eV and work of separation 1.84 J/m², with a bare work function of 2.50 eV for SrMg and Mg–S nearest across (its joined cell's furthest atom, of Ag, moved 3.16 Å; less sure, for a rearranged joined cell, the start of a reaction or of mixing and a slab that may have changed form)", "another pair of endings ties with the first, in this ranking or in the potential's alone, so its values could have come first"], "bonding": "shortest distance across 2.51 Å (Mg–S, the film's atom first); contacts within 1.17 times their covalent radii and 0.7 Å of both atoms' shortest: Mg–S 5.0 per nm² at 2.51–2.75 Å, Mg–Ag 5.0 per nm² at 2.71–2.98 Å, Mg–Cu 1.7 per nm² at 2.75 Å, Sr–S 11.6 per nm² at 2.81–2.97 Å, Sr–P 1.7 per nm² at 2.90 Å, Sr–Cu 3.3 per nm² at 3.26–3.56 Å, Sr–Ag 1.7 per nm² at 3.36 Å", "structure": {"cell_A": [[6.148, 0.0, 0.0], [0.0, 9.822, 0.0], [0.0, 0.0, 43.2]], "symbols": "Ag S Cu S Cu S P S S P S Cu S Cu S Ag Ag S Cu S Cu S P S S P S Cu S Cu S Ag Ag S Cu S Cu S P S S P S Cu S Cu S Ag Ag S Cu S Cu S P S S P S Cu S Cu S Ag Sr Mg Sr Mg Sr Mg Sr Mg Sr Mg Sr Mg Sr Mg Sr Mg Sr Mg Sr Mg", "substrate_atoms": 64, "positions_from_the_learned_potential_A": [[0.35, 7.02, 7.24], [2.65, 6.42, 6.67], [3.12, 8.34, 7.69], [5.19, 9.1, 7.2], [0.28, 3.31, 8.63], [2.35, 3.35, 7.87], [3.1, 5.21, 8.28], [5.19, 5.13, 8.33], [1.94, 0.06, 8.72], [6.03, 9.67, 8.97], [5.21, 1.68, 9.43], [2.92, 1.93, 9.55], [2.34, 5.95, 10.09], [0.05, 6.17, 10.1], [5.6, 8.35, 10.53], [3.07, 8.39, 10.54], [0.03, 2.7, 11.56], [2.51, 2.64, 11.64], [3.1, 4.79, 11.92], [5.36, 5.07, 11.97], [0.03, 9.17, 12.56], [2.29, 9.27, 12.83], [3.05, 1.34, 13.16], [5.11, 1.21, 13.32], [2.03, 5.89, 13.6], [6.12, 5.76, 13.76], [5.36, 7.65, 14.1], [3.1, 7.75, 14.36], [2.29, 2.03, 14.96], [0.03, 2.31, 15.0], [5.58, 4.49, 15.3], [3.09, 4.42, 15.38], [0.01, 8.53, 16.36], [2.51, 8.46, 16.44], [3.1, 0.82, 16.74], [5.36, 1.1, 16.78], [0.03, 5.2, 17.38], [2.29, 5.3, 17.65], [3.05, 7.19, 17.98], [5.11, 7.06, 18.14], [2.03, 1.92, 18.42], [6.12, 1.79, 18.58], [5.36, 3.68, 18.92], [3.1, 3.78, 19.18], [2.29, 7.89, 19.78], [0.06, 8.2, 19.74], [5.58, 0.49, 20.16], [3.09, 0.44, 20.24], [0.1, 4.69, 21.03], [2.57, 4.69, 21.19], [3.22, 6.88, 21.61], [5.44, 7.04, 21.53], [5.63, 1.03, 22.39], [1.97, 1.55, 22.28], [2.99, 3.32, 22.65], [5.07, 3.21, 22.85], [2.13, 7.63, 23.45], [0.1, 6.86, 23.43], [4.96, 9.68, 24.29], [3.14, 9.65, 22.98], [2.25, 3.92, 24.52], [0.13, 4.76, 24.15], [5.83, 4.75, 26.46], [2.96, 6.2, 25.68], [6.06, 5.26, 36.53], [2.99, 6.89, 35.11], [2.99, 3.53, 34.1], [6.06, 5.09, 32.96], [2.98, 6.69, 31.62], [2.59, 3.41, 30.29], [5.51, 4.88, 29.23], [2.67, 6.97, 28.23], [4.55, 2.34, 25.63], [1.96, 4.02, 27.27], [2.98, 0.35, 36.53], [6.06, 1.98, 35.11], [6.06, 8.44, 34.1], [2.98, 0.18, 32.96], [6.06, 1.78, 31.62], [0.24, 8.27, 30.09], [3.52, 0.21, 29.28], [0.7, 1.08, 28.07], [5.93, 7.68, 26.24], [2.87, 9.05, 25.63]], "relaxed_positions_A": [[0.35, 7.02, 7.24], [2.65, 6.42, 6.67], [3.12, 8.34, 7.69], [5.19, 9.1, 7.2], [0.28, 3.31, 8.63], [2.35, 3.35, 7.87], [3.1, 5.21, 8.28], [5.19, 5.13, 8.33], [1.94, 0.06, 8.72], [6.03, 9.67, 8.97], [5.21, 1.68, 9.43], [2.92, 1.93, 9.55], [2.34, 5.95, 10.09], [0.05, 6.17, 10.1], [5.6, 8.35, 10.53], [3.07, 8.39, 10.54], [0.03, 2.7, 11.56], [2.51, 2.64, 11.64], [3.1, 4.79, 11.92], [5.36, 5.07, 11.97], [0.03, 9.17, 12.56], [2.29, 9.27, 12.83], [3.05, 1.34, 13.16], [5.11, 1.21, 13.32], [2.03, 5.89, 13.6], [6.12, 5.76, 13.76], [5.36, 7.65, 14.1], [3.1, 7.75, 14.36], [2.29, 2.03, 14.96], [0.03, 2.31, 15.0], [5.58, 4.49, 15.3], [3.09, 4.42, 15.38], [0.01, 8.53, 16.36], [2.51, 8.46, 16.44], [3.1, 0.82, 16.74], [5.36, 1.1, 16.78], [0.03, 5.2, 17.38], [2.29, 5.3, 17.65], [3.05, 7.19, 17.98], [5.11, 7.06, 18.14], [2.03, 1.92, 18.42], [6.12, 1.79, 18.58], [5.36, 3.68, 18.92], [3.1, 3.78, 19.18], [2.29, 7.89, 19.78], [0.07, 8.2, 19.75], [5.58, 0.49, 20.16], [3.1, 0.42, 20.21], [0.11, 4.69, 20.99], [2.59, 4.71, 21.2], [3.24, 6.95, 21.67], [5.46, 7.01, 21.54], [5.6, 0.98, 22.42], [1.97, 1.54, 22.2], [3.03, 3.31, 22.64], [5.1, 3.21, 22.84], [2.1, 7.63, 23.48], [0.08, 6.84, 23.48], [4.84, 9.72, 24.35], [3.05, 9.65, 23.0], [2.29, 3.84, 24.5], [0.21, 4.77, 24.21], [6.0, 4.72, 26.55], [2.82, 6.23, 25.63], [6.05, 5.32, 36.6], [2.98, 6.95, 35.18], [2.98, 3.59, 34.17], [6.05, 5.15, 33.03], [2.98, 6.75, 31.69], [2.63, 3.5, 30.49], [5.54, 4.91, 29.31], [2.69, 6.98, 28.23], [4.63, 2.4, 25.63], [2.08, 3.97, 27.44], [2.98, 0.41, 36.6], [6.06, 2.04, 35.18], [6.06, 8.5, 34.17], [2.98, 0.24, 33.03], [6.05, 1.84, 31.69], [0.2, 8.3, 30.1], [3.47, 0.31, 29.34], [0.64, 1.0, 28.06], [5.81, 7.65, 26.23], [2.74, 9.14, 25.69]], "largest_force_eV_per_A": 0.027}, "notes_on_the_results": {"warnings": ["The joined cell has rearranged, moving an atom of S in AgCu₂PS₄ by 2.3 Å and an atom of Mg in SrMg by 3.0 Å, and another search could end elsewhere.", "The crystals have begun to react or mix, and the values include that. These atoms have lost at least half of their shortest bonds to their own crystal, and are bonded to the other: 1 P of AgCu₂PS₄ (from S to Sr) and 1 S of AgCu₂PS₄ (from P to Mg).", "Alone, the slab of SrMg has rearranged, moving an atom of Mg by 3.7 Å. Its bare levels are that slab's, and the work is measured against it.", "In the joined cell, through much of the slab of SrMg, some distances between neighbours have changed by about 0.4 Å beyond any strain, so it may no longer have the structure that is named."]}, "run_times": ["structure search with the learned potential PET-MAD and D3 (84 atoms): 251 s on 16 vCPUs (AMD EPYC).", "r²SCAN+rVV10 potentials and edges of a bulk crystal in our DFT code (16 atoms): 9 s on 16 vCPUs (AMD EPYC).", "HSE06 band edges of a bulk crystal in our DFT code (16 atoms): 15 s on 16 vCPUs (AMD EPYC).", "r²SCAN+rVV10 relaxation of a slab in our DFT code, 5 runs (20 to 84 atoms): 29 to 197 s each on 16 vCPUs (AMD EPYC).", "r²SCAN+rVV10 single point of a slab in our DFT code, 5 runs (20 to 84 atoms): 15 to 188 s each on 16 vCPUs (AMD EPYC)."]}